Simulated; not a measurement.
{"formula": "Cs3SbBr6", "space_group": "P4_2/m", "property": "band gap", "method": {"name": "HSE06, without phonons or spin–orbit coupling, but for the values that name the coupling", "program": "dft", "known_error": "In our tests on 31 oxides and halides of Zn, Cd, Ga, In, Ge, Sn or Sb, HSE06's gap was nearly always narrower than the measured one, by 0.55 eV on average."}, "notes": ["The change that spin–orbit coupling makes to the gap is from HSE06 made self-consistent with it."], "caution": "The crystal's structure or ground state is in some doubt; see the notes after the results.", "values": {"band_gap_eV": 3.57, "gap_type": "indirect", "valence_top_at": "R", "conduction_bottom_at": "M", "least_direct_gap_eV": 3.72, "least_direct_gap_at": "M", "band_gap_with_spin_orbit_eV": 3.39, "least_direct_gap_with_spin_orbit_eV": 3.51}, "structure": {"cell": {"a": 9.746, "c": 7.948}, "sites": [["Cs", "2a", 0, 0, 0], ["Cs", "4j", 0.4075, 0.2353, 0], ["Sb", "2c", 0, 0.5, 0], ["Br", "4j", 0.2759, 0.5798, 0], ["Br", "8k", 0.0674, 0.3051, 0.2488]], "relaxed_in": "r²SCAN+rVV10", "starting_structure": "a guess, made by putting other elements into another crystal's structure, and relaxing or resizing it with learned potentials"}, "ground_state": {"method": "r²SCAN+rVV10", "program": "dft", "energy_above_hull_meV_per_atom": 0, "band_gap_eV": 3.11, "band_gap_with_spin_orbit_eV": 2.93, "magnetic_order": "none"}, "notes_on_the_results": {"notes": ["The remaining notes are on the crystal's structure and ground state.", "Learned potentials relaxed some other structures of this formula and put them higher, and DFT didn't calculate them, so one may still be lower."]}, "run_times": {"this_property": ["HSE06 single point with band energies, 2 runs (20 atoms, 8 k-points): 9 s (bands at 1 k-point) and 11 s (bands at 3 k-points) on 32 vCPUs (AMD EPYC).", "HSE06+SOC single point with band energies (20 atoms, 8 k-points, bands at 1 k-point): 40 s on 32 vCPUs (AMD EPYC).", "Together these used 32 vCPU-minutes."]}}